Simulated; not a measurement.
{"series": "Adsorption of chlorinating gases on Si₀.₅Ge₀.₅(100)-(2×1), with one H on each dimer atom, beyond DFT", "what_changes": "the gas", "about": "These values are gathered from the members' own records, and the series may have further members that aren't given here. A pair of members is compared in the methods that have both. The methods disagree on it if two put it in opposite orders, each by more than any stated margin, and it's otherwise too close to tell if one is within that margin. Signs are counted likewise. A percentage is null where the mean size is within the margin. Agreement between methods doesn't show that they're right.", "quantities": [{"quantity": "adsorption energy, in eV", "methods_and_checks": ["Plane-wave PAW DFT, with one adsorbate in a periodic slab's cell. A learned potential proposed the poses, r²SCAN+rVV10 relaxed the best, and the other functionals took its lowest structure, which they relaxed again on metals and left as it was elsewhere, so another form may be lower in them. Each value is for the lowest structure found in which the adsorbate stays whole, counted from the clean slab and the free adsorbate, and is negative for binding. A member that reacted in every start, or in effect in its lowest structure, is missing. Reactions weren't searched for and no barrier was calculated, so a member with no remark on a lower product may be only metastable too. Members can also differ in their cell, as each one's coverage shows, and unlike surfaces in their slab's thickness and in how fully they're ended. The methods beyond DFT are single points on r²SCAN+rVV10's structures. The RPA takes the whole slab and PBEsol's orbitals, and rSE adds renormalised single excitations. A CCSD(T)-corrected value is RPA+rSE's on the slab, or failing that r²SCAN+rVV10's, plus CCSD(T)'s difference from it on a capped cluster."], "members": [{"member": "HCl", "note": "0.8 per nm²; no bond to the surface; in r²SCAN+rVV10 its class is unchecked against measurements; in RPA+rSE its class is unchecked against measurements", "RPA+rSE": -0.2, "RPA": -0.14, "r²SCAN+rVV10": -0.2, "rev-vdW-DF2": -0.19, "RPBE-D3": -0.19, "HSE06-D3": -0.25, "ωB97M-V": -0.22}, {"member": "BCl3", "note": "0.8 per nm²; no bond to the surface; in r²SCAN+rVV10 its class is unchecked against measurements; in RPA+rSE its class is unchecked against measurements", "RPA+rSE": -0.3, "RPA": -0.24, "r²SCAN+rVV10": -0.29, "rev-vdW-DF2": -0.27, "RPBE-D3": -0.28, "HSE06-D3": -0.39, "ωB97M-V": -0.36}], "agreement": {"margin": 0.05, "all methods": {"on_each_member's_sign": {"agree": 2, "disagree": 0}, "on_each_pair's_order": {"agree": 1, "disagree": 0}}, "RPA against RPA+rSE": {"on_each_member's_sign": {"agree": 2, "disagree": 0}, "on_each_pair's_order": {"agree": 1, "disagree": 0}, "mean_difference": 0.06, "mean_absolute_difference_as_percent_of_the_mean_size": 24.0, "mean_absolute_difference_in_changes_between_members_as_percent_of_their_mean_size": 0.0}, "r²SCAN+rVV10 against RPA+rSE": {"on_each_member's_sign": {"agree": 2, "disagree": 0}, "on_each_pair's_order": {"agree": 1, "disagree": 0}, "mean_difference": 0.005, "mean_absolute_difference_as_percent_of_the_mean_size": 2.0, "mean_absolute_difference_in_changes_between_members_as_percent_of_their_mean_size": 10.0}, "rev-vdW-DF2 against RPA+rSE": {"on_each_member's_sign": {"agree": 2, "disagree": 0}, "on_each_pair's_order": {"agree": 1, "disagree": 0}, "mean_difference": 0.02, "mean_absolute_difference_as_percent_of_the_mean_size": 8.0, "mean_absolute_difference_in_changes_between_members_as_percent_of_their_mean_size": 20.0}, "RPBE-D3 against RPA+rSE": {"on_each_member's_sign": {"agree": 2, "disagree": 0}, "on_each_pair's_order": {"agree": 1, "disagree": 0}, "mean_difference": 0.015, "mean_absolute_difference_as_percent_of_the_mean_size": 6.0, "mean_absolute_difference_in_changes_between_members_as_percent_of_their_mean_size": 10.0}, "HSE06-D3 against RPA+rSE": {"on_each_member's_sign": {"agree": 2, "disagree": 0}, "on_each_pair's_order": {"agree": 1, "disagree": 0}, "mean_difference": -0.07, "mean_absolute_difference_as_percent_of_the_mean_size": 28.0, "mean_absolute_difference_in_changes_between_members_as_percent_of_their_mean_size": 40.0}, "ωB97M-V against RPA+rSE": {"on_each_member's_sign": {"agree": 2, "disagree": 0}, "on_each_pair's_order": {"agree": 1, "disagree": 0}, "mean_difference": -0.04, "mean_absolute_difference_as_percent_of_the_mean_size": 16.0, "mean_absolute_difference_in_changes_between_members_as_percent_of_their_mean_size": 40.0}}}]}